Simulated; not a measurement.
{"material": "Fm-3m NaCl(100) on P-3m1 MgO₂H₂(0001)", "family": "junctions of semiconductors and insulators", "design": {"substrate": "MgO2H2", "film": "NaCl", "fit": 1}, "method": "One abrupt interface between two stoichiometric slabs in vacuum, at 0 K, with the film strained to the substrate. Indices are on the axes of each space group's standard setting. Each crystal was relaxed beforehand in r²SCAN+rVV10 in VASP. The learned potential PET-MAD ranked its faces and endings, and with D3 chose the arrangement, and but for magnetic metals and some other magnets set the film's thinning and inner displacements and each slab's far face, which DFT holds as they are. r²SCAN+rVV10 in our DFT code (PAW, 480 eV, dipole correction) relaxed up to 6 Å on each side of the interface, and the same atoms of each slab alone, for up to three pairs of endings. The values are those of the pair with the highest work of separation less the cost of its two cuts, which is the potential's less what the bare slabs gain in DFT. Band edges are those of the unstrained bulk crystals in HSE06, plus any spin–orbit shift from r²SCAN in VASP, lined up by the atoms' potentials in each slab's middle, and followed to the interface along any field there.", "check_against_measurements": {"summary": "The valence offsets were compared with published measurements on 103 pairs, whatever face was measured, and the conduction offsets on 40, many of them derived from measured gaps. They were 0.91 and 0.93 eV off (root mean square). Half of the valence offsets were within 0.38 eV, but 19 missed by over 1 eV, and the worst by 3.9 eV. Sorted afterwards, those with a face that is said to be made neutral by a partly filled plane, or with a warning of a field, did no better than predicting no change, and those with a gap of over 6 eV were about 1.2 eV off. The work and the dipole are unchecked. About a fifth of the library was added after this comparison: most of its magnets, ordered alloys and semimetals, every crystal of over 24 atoms, and those with Pr, Nd or a noble gas.", "properties": {"valence offset": {"bar": "missed, with a mean error in a change of 0.92 eV, against a bar of 0.35 and 1.76 for predicting no change", "least_change_taken_as_resolved": "0.95 eV"}, "conduction offset": {"bar": "missed, with a mean error in a change of 0.70 eV, against a bar of 0.35 and 1.42 for predicting no change", "least_change_taken_as_resolved": "0.95 eV"}}}, "known_limit": "Our DFT code often warns that a k-mesh, which is shifted off Γ, lacks the crystal's symmetry. For 107 bulk crystals with that warning, the HSE06 gaps were within 0.1 eV of VASP's. Its effect on the slabs is untested.", "warnings": ["Nothing tests how far the two crystals would react in time, or whether this interface could be grown. Other faces, endings or oxygen contents can give very different values."], "substrate": {"formula": "MgO2H2", "space_group": "P-3m1", "lattice_lengths_A": [3.12, 3.12, 4.574], "face": "(0001)", "cells_in_the_ending": 1, "outer_planes_before_relaxing": "H, O at 1.0 Å, Mg at 2.0 Å", "on_the_relaxed_bare_face": "each element's outermost atom lies at a depth of 0.0 Å for H, 1.0 Å for O and 2.0 Å for Mg", "hse06_gap_eV": 6.54, "r2scan_rvv10_gap_without_spin_orbit_coupling_eV": 5.34, "spin_orbit_coupling_included": false, "bare_ionisation_energy_eV": 5.52, "bare_electron_affinity_eV": -1.03}, "film": {"formula": "NaCl", "space_group": "Fm-3m", "lattice_lengths_A": [5.551, 5.551, 5.551], "face": "(100)", "cells_in_the_ending": 1, "outer_planes_before_relaxing": "NaCl, NaCl at 2.8 Å", "on_the_relaxed_bare_face": "each element's outermost atom lies at a depth of 0.0 Å for Cl and 0.1 Å for Na", "note": "The lattice lengths are the unstrained crystal's, and the bare levels the strained film's.", "hse06_gap_eV": 6.69, "r2scan_rvv10_gap_without_spin_orbit_coupling_eV": 6.02, "spin_orbit_coupling_included": false, "bare_ionisation_energy_eV": 7.53, "bare_electron_affinity_eV": 0.85}, "fit": "5 cells of NaCl(100) on 9 of MgO₂H₂(0001), with [001] along [1-100], in 75.9 Å² and 250 atoms; the film is strained by +1.1% and −2.7% in the plane and +0.6% along its normal", "values": {"valence_offset_eV": -1.49, "conduction_offset_eV": -1.35, "work_of_separation_J_per_m2": 0.28, "shortest_distance_across_A": 2.33, "interface_dipole_eV": 0.52, "alignment": "staggered (type II), with the lower conduction edge in NaCl and the higher valence edge in MgO₂H₂"}, "standard_errors": {}, "definitions": {"valence_offset_eV": "The film's valence edge less the substrate's.", "conduction_offset_eV": "The film's conduction edge less the substrate's.", "work_of_separation_J_per_m2": "The energy to part the interface into two relaxed slabs, with the film still strained.", "shortest_distance_across_A": "The shortest distance between an atom of the substrate and one of the film.", "interface_dipole_eV": "How far joining raises the film's levels against the substrate's, from where a common vacuum level puts them."}, "search": ["the learned potential PET-MAD, with D3's dispersion, relaxed 32 placings, and has a work of separation of 0.38 J/m² for this one", "MgO₂H₂ ends, before relaxing and in one cell of its face, in H, O at 1.0 Å, Mg at 2.0 Å", "NaCl ends, before relaxing and in one cell of its face, in NaCl, NaCl at 2.8 Å"], "other_endings": [], "bonding": "shortest distance across 2.33 Å (Cl–H, the film's atom first); contacts within 1.17 times their covalent radii and 0.7 Å of both atoms' shortest: none", "structure": {"cell_A": [[0.0, 5.404, 0.0], [-14.039, -2.702, 0.0], [0.0, 0.0, 50.4]], "symbols": "H O Mg O H H O Mg O H H O Mg O H H O Mg O H H O Mg O H H O Mg O H H O Mg O H H O Mg O H H O Mg O H H O Mg O H H O Mg O H H O Mg O H H O Mg O H H O Mg O H H O Mg O H H O Mg O H H O Mg O H H O Mg O H H O Mg O H H O Mg O H H O Mg O H H O Mg O H H O Mg O H H O Mg O H H O Mg O H H O Mg O H H O Mg O H H O Mg O H H O Mg O H H O Mg O H H O Mg O H H O Mg O H H O Mg O H H O Mg O H H O Mg O H H O Mg O H Na Cl Na Cl Na Cl Na Cl Na Cl Na Cl Na Cl Na Cl Na Cl Na Cl Na Cl Na Cl Na Cl Na Cl Na Cl Na Cl Na Cl Na Cl Na Cl Na Cl Na Cl Na Cl Na Cl Na Cl Na Cl Na Cl Na Cl Na Cl Na Cl Na Cl Na Cl Na Cl Na Cl Na Cl Na Cl", "substrate_atoms": 180, "positions_from_the_learned_potential_A": [[-10.91, 0.89, 6.85], [-10.91, 0.9, 7.8], [-12.47, -0.0, 8.82], [-12.47, 1.8, 9.87], [-12.48, 1.8, 10.83], [-10.92, 0.9, 11.45], [-10.92, 0.9, 12.42], [-12.48, 0.0, 13.45], [-12.48, 1.8, 14.49], [-12.48, 1.8, 15.46], [-10.92, 0.9, 16.02], [-10.92, 0.9, 16.99], [-12.48, 0.0, 18.03], [-12.48, 1.8, 19.06], [-12.51, 1.75, 20.02], [-10.86, 0.97, 20.65], [-10.91, 0.91, 21.61], [-12.48, -0.01, 22.64], [-12.49, 1.79, 23.66], [-12.52, 1.6, 24.6], [-7.79, 0.89, 6.85], [-7.79, 0.9, 7.8], [-9.35, -0.0, 8.82], [-9.35, 1.8, 9.87], [-9.36, 1.8, 10.83], [-7.8, 0.9, 11.45], [-7.8, 0.9, 12.42], [-9.36, -0.0, 13.45], [-9.36, 1.8, 14.49], [-9.36, 1.8, 15.46], [-7.8, 0.9, 16.02], [-7.8, 0.9, 16.99], [-9.36, -0.0, 18.03], [-9.36, 1.8, 19.06], [-9.34, 1.87, 20.02], [-7.87, 0.85, 20.64], [-7.81, 0.89, 21.6], [-9.36, 0.0, 22.7], [-9.35, 1.81, 23.69], [-9.29, 2.07, 24.61], [-9.35, 3.59, 6.85], [-9.35, 3.6, 7.8], [-10.91, 2.7, 8.82], [-10.91, -0.91, 9.87], [-10.92, -0.9, 10.83], [-9.36, -1.8, 11.45], [-9.36, -1.8, 12.42], [-10.92, 2.7, 13.45], [-10.92, -0.9, 14.49], [-10.92, -0.9, 15.46], [-9.36, -1.8, 16.02], [-9.36, -1.8, 16.99], [-10.92, 2.7, 18.03], [-10.92, -0.9, 19.06], [-10.95, -0.84, 20.02], [-9.42, -1.73, 20.66], [-9.37, -1.79, 21.61], [-10.92, 2.7, 22.7], [-10.92, -0.89, 23.69], [-11.01, -0.64, 24.61], [-4.67, 0.89, 6.85], [-4.67, 0.9, 7.8], [-6.23, -0.0, 8.82], [-6.23, 1.8, 9.87], [-6.24, 1.8, 10.83], [-4.68, 0.9, 11.45], [-4.68, 0.9, 12.42], [-6.24, 0.0, 13.45], [-6.24, 1.8, 14.49], [-6.24, 1.8, 15.46], [-4.68, 0.9, 16.02], [-4.68, 0.9, 16.99], [-6.24, 0.0, 18.03], [-6.24, 1.8, 19.06], [-6.26, 1.74, 20.02], [-4.62, 0.92, 20.65], [-4.67, 0.9, 21.61], [-6.24, -0.01, 22.62], [-6.25, 1.8, 23.67], [-6.27, 1.5, 24.58], [-6.23, 3.59, 6.85], [-6.23, 3.6, 7.8], [-7.79, 2.7, 8.82], [-7.79, -0.91, 9.87], [-7.8, -0.9, 10.83], [-6.24, 3.6, 11.45], [-6.24, 3.6, 12.42], [-7.8, 2.7, 13.45], [-7.8, -0.9, 14.49], [-7.8, -0.9, 15.46], [-6.24, 3.6, 16.02], [-6.24, 3.6, 16.99], [-7.8, 2.7, 18.03], [-7.8, -0.9, 19.06], [-7.78, -0.94, 20.02], [-6.21, 3.52, 20.64], [-6.24, 3.59, 21.59], [-7.8, 2.69, 22.64], [-7.78, -0.91, 23.66], [-7.77, -1.08, 24.6], [-1.55, 0.89, 6.85], [-1.55, 0.9, 7.8], [-3.12, -0.0, 8.82], [-3.11, 1.8, 9.87], [-3.12, 1.8, 10.83], [-1.56, 0.9, 11.45], [-1.56, 0.9, 12.42], [-3.12, 0.0, 13.45], [-3.12, 1.8, 14.49], [-3.12, 1.8, 15.46], [-1.56, 0.9, 16.02], [-1.56, 0.9, 16.99], [-3.12, 0.0, 18.03], [-3.12, 1.8, 19.06], [-3.13, 1.87, 20.02], [-1.63, 0.94, 20.65], [-1.57, 0.91, 21.61], [-3.12, 0.01, 22.71], [-3.12, 1.81, 23.71], [-3.13, 2.11, 24.62], [-3.11, 3.59, 6.85], [-3.11, 3.6, 7.8], [-4.68, 2.7, 8.82], [-4.67, 4.5, 9.87], [-4.68, 4.5, 10.83], [-3.12, 3.6, 11.45], [-3.12, 3.6, 12.42], [-4.68, 2.7, 13.45], [-4.68, 4.5, 14.49], [-4.68, 4.5, 15.46], [-3.12, 3.6, 16.02], [-3.12, 3.6, 16.99], [-4.68, 2.7, 18.03], [-4.68, 4.5, 19.06], [-4.7, -0.88, 20.02], [-3.12, 3.68, 20.67], [-3.12, 3.62, 21.63], [-4.68, 2.7, 22.69], [-4.7, -0.89, 23.68], [-4.81, -0.79, 24.62], [-12.47, -1.81, 6.85], [-12.47, -1.81, 7.8], [-14.03, 2.7, 8.82], [-14.03, -0.91, 9.87], [-14.04, -0.9, 10.83], [-12.48, -1.8, 11.45], [-12.48, -1.8, 12.42], [0.0, 0.0, 13.45], [0.0, 1.8, 14.49], [0.0, 1.8, 15.46], [-12.48, -1.8, 16.02], [-12.48, -1.8, 16.99], [0.0, 0.0, 18.03], [0.0, 1.8, 19.06], [-14.02, -0.96, 20.02], [-12.42, -1.86, 20.64], [-12.47, -1.81, 21.6], [-0.0, 5.4, 22.62], [-14.03, -0.9, 23.67], [-14.02, -1.2, 24.58], [-14.03, 0.89, 6.85], [-14.03, 0.9, 7.8], [-1.56, 2.7, 8.82], [-1.55, 4.5, 9.87], [-1.56, 4.5, 10.83], [-14.04, 0.9, 11.45], [-14.04, 0.9, 12.42], [-1.56, 2.7, 13.45], [-1.56, 4.5, 14.49], [-1.56, 4.5, 15.46], [-14.04, 0.9, 16.02], [-14.04, 0.9, 16.99], [-1.56, 2.7, 18.03], [-1.56, 4.5, 19.06], [-1.54, 4.53, 20.02], [-0.05, 3.53, 20.64], [-0.01, 3.59, 21.6], [-1.56, 2.7, 22.69], [-1.54, 4.51, 23.68], [-1.45, 4.64, 24.62], [-8.78, 0.38, 43.45], [-8.78, 3.08, 43.55], [-8.78, 3.08, 40.73], [-5.98, 3.08, 40.7], [-8.79, 0.38, 37.92], [-8.79, 3.08, 37.92], [-8.79, 3.08, 35.13], [-11.6, 3.08, 35.13], [-8.79, 0.38, 32.34], [-8.79, 3.08, 32.34], [-8.78, 3.08, 29.58], [-8.79, 0.38, 29.52], [-8.79, 0.39, 26.8], [-8.76, 3.1, 26.69], [-0.36, 3.08, 43.45], [-0.36, 0.38, 43.55], [-0.35, 0.38, 40.73], [-11.59, 3.08, 40.7], [-0.37, 3.08, 37.92], [-0.37, 0.38, 37.92], [-0.37, 0.38, 35.13], [-3.17, 0.38, 35.13], [-0.37, 3.08, 32.34], [-0.37, 0.38, 32.34], [-0.36, 0.38, 29.58], [-0.36, 3.08, 29.53], [-0.37, 3.07, 26.82], [-0.35, 0.36, 26.69], [-11.59, 3.08, 43.45], [-11.59, 0.38, 43.55], [-11.58, 0.38, 40.73], [-8.79, 0.38, 40.7], [-11.6, 3.08, 37.92], [-11.6, 0.38, 37.92], [-11.6, 0.38, 35.13], [-0.37, 3.08, 35.13], [-11.6, 3.08, 32.34], [-11.6, 0.38, 32.34], [-11.59, 0.38, 29.58], [-11.59, 3.08, 29.52], [-11.57, 3.09, 26.79], [-11.6, 0.39, 26.69], [-5.98, 3.08, 43.45], [-5.98, 0.38, 43.55], [-5.97, 0.38, 40.73], [-3.17, 0.38, 40.7], [-5.98, 3.08, 37.92], [-5.98, 0.38, 37.92], [-5.98, 0.38, 35.13], [-8.79, 0.38, 35.13], [-5.98, 3.08, 32.34], [-5.98, 0.38, 32.34], [-5.97, 0.37, 29.58], [-5.98, 3.08, 29.53], [-5.95, 3.06, 26.82], [-5.97, 0.36, 26.69], [-3.17, 0.38, 43.45], [-3.17, 3.08, 43.55], [-3.16, 3.08, 40.73], [-0.36, 3.08, 40.7], [-3.17, 0.38, 37.92], [-3.17, 3.08, 37.92], [-3.17, 3.08, 35.13], [-5.98, 3.08, 35.13], [-3.17, 0.38, 32.34], [-3.17, 3.08, 32.34], [-3.17, 3.08, 29.59], [-3.17, 0.38, 29.53], [-3.16, 0.39, 26.81], [-3.16, 3.1, 26.75]], "relaxed_positions_A": [[-10.91, 0.89, 6.85], [-10.91, 0.9, 7.8], [-12.47, -0.0, 8.82], [-12.47, 1.8, 9.87], [-12.48, 1.8, 10.83], [-10.92, 0.9, 11.45], [-10.92, 0.9, 12.42], [-12.48, 0.0, 13.45], [-12.48, 1.8, 14.49], [-12.48, 1.8, 15.46], [-10.92, 0.9, 16.02], [-10.92, 0.9, 16.99], [-12.48, 0.0, 18.03], [-12.48, 1.8, 19.06], [-12.51, 1.74, 20.02], [-10.85, 0.97, 20.66], [-10.91, 0.91, 21.62], [-12.48, -0.01, 22.62], [-12.5, 1.8, 23.68], [-12.52, 1.57, 24.61], [-7.79, 0.89, 6.85], [-7.79, 0.9, 7.8], [-9.35, -0.0, 8.82], [-9.35, 1.8, 9.87], [-9.36, 1.8, 10.83], [-7.8, 0.9, 11.45], [-7.8, 0.9, 12.42], [-9.36, 0.0, 13.45], [-9.36, 1.8, 14.49], [-9.36, 1.8, 15.46], [-7.8, 0.9, 16.02], [-7.8, 0.9, 16.99], [-9.36, 0.0, 18.03], [-9.36, 1.8, 19.06], [-9.33, 1.87, 20.02], [-7.88, 0.84, 20.65], [-7.82, 0.88, 21.61], [-9.36, 0.0, 22.7], [-9.36, 1.81, 23.71], [-9.28, 2.11, 24.62], [-9.35, 3.59, 6.85], [-9.35, 3.6, 7.8], [-10.91, 2.7, 8.82], [-10.91, -0.91, 9.87], [-10.92, -0.9, 10.83], [-9.36, -1.8, 11.45], [-9.36, -1.8, 12.42], [-10.92, 2.7, 13.45], [-10.92, -0.9, 14.49], [-10.92, -0.9, 15.46], [-9.36, -1.8, 16.02], [-9.36, -1.8, 16.99], [-10.92, 2.7, 18.03], [-10.92, -0.9, 19.06], [-10.95, -0.83, 20.02], [-9.43, -1.73, 20.66], [-9.38, -1.79, 21.62], [-10.92, 2.7, 22.7], [-10.93, -0.89, 23.71], [-11.01, -0.6, 24.62], [-4.67, 0.89, 6.85], [-4.67, 0.9, 7.8], [-6.23, -0.0, 8.82], [-6.23, 1.8, 9.87], [-6.24, 1.8, 10.83], [-4.68, 0.9, 11.45], [-4.68, 0.9, 12.42], [-6.24, 0.0, 13.45], [-6.24, 1.8, 14.49], [-6.24, 1.8, 15.46], [-4.68, 0.9, 16.02], [-4.68, 0.9, 16.99], [-6.24, 0.0, 18.03], [-6.24, 1.8, 19.06], [-6.26, 1.73, 20.02], [-4.61, 0.93, 20.66], [-4.67, 0.9, 21.62], [-6.24, -0.01, 22.61], [-6.26, 1.8, 23.69], [-6.28, 1.46, 24.59], [-6.23, 3.59, 6.85], [-6.23, 3.6, 7.8], [-7.79, 2.7, 8.82], [-7.79, -0.91, 9.87], [-7.8, -0.9, 10.83], [-6.24, 3.6, 11.45], [-6.24, 3.6, 12.42], [-7.8, 2.7, 13.45], [-7.8, -0.9, 14.49], [-7.8, -0.9, 15.46], [-6.24, 3.6, 16.02], [-6.24, 3.6, 16.99], [-7.8, 2.7, 18.03], [-7.8, -0.9, 19.06], [-7.77, -0.95, 20.02], [-6.2, 3.51, 20.65], [-6.24, 3.58, 21.6], [-7.81, 2.69, 22.63], [-7.79, -0.91, 23.68], [-7.76, -1.1, 24.62], [-1.55, 0.89, 6.85], [-1.55, 0.9, 7.8], [-3.12, -0.0, 8.82], [-3.11, 1.8, 9.87], [-3.12, 1.8, 10.83], [-1.56, 0.9, 11.45], [-1.56, 0.9, 12.42], [-3.12, 0.0, 13.45], [-3.12, 1.8, 14.49], [-3.12, 1.8, 15.46], [-1.56, 0.9, 16.02], [-1.56, 0.9, 16.99], [-3.12, 0.0, 18.03], [-3.12, 1.8, 19.06], [-3.12, 1.88, 20.02], [-1.64, 0.94, 20.66], [-1.58, 0.91, 21.62], [-3.12, 0.01, 22.71], [-3.12, 1.81, 23.74], [-3.13, 2.16, 24.63], [-3.11, 3.59, 6.85], [-3.11, 3.6, 7.8], [-4.68, 2.7, 8.82], [-4.67, 4.5, 9.87], [-4.68, 4.5, 10.83], [-3.12, 3.6, 11.45], [-3.12, 3.6, 12.42], [-4.68, 2.7, 13.45], [-4.68, 4.5, 14.49], [-4.68, 4.5, 15.46], [-3.12, 3.6, 16.02], [-3.12, 3.6, 16.99], [-4.68, 2.7, 18.03], [-4.68, 4.5, 19.06], [-4.7, -0.88, 20.02], [-3.12, 3.68, 20.69], [-3.12, 3.61, 21.65], [-4.68, 2.7, 22.69], [-4.7, -0.89, 23.69], [-4.82, -0.79, 24.64], [-12.47, -1.81, 6.85], [-12.47, -1.81, 7.8], [-14.03, 2.7, 8.82], [-14.03, -0.91, 9.87], [-14.04, -0.9, 10.83], [-12.48, -1.8, 11.45], [-12.48, -1.8, 12.42], [0.0, 0.0, 13.45], [0.0, 1.8, 14.49], [0.0, 1.8, 15.46], [-12.48, -1.8, 16.02], [-12.48, -1.8, 16.99], [0.0, 0.0, 18.03], [0.0, 1.8, 19.06], [-14.02, -0.97, 20.02], [-12.41, -1.87, 20.65], [-12.47, -1.82, 21.61], [-0.0, 5.39, 22.61], [-14.03, -0.9, 23.69], [-14.01, -1.24, 24.59], [-14.03, 0.89, 6.85], [-14.03, 0.9, 7.8], [-1.56, 2.7, 8.82], [-1.55, 4.5, 9.87], [-1.56, 4.5, 10.83], [-14.04, 0.9, 11.45], [-14.04, 0.9, 12.42], [-1.56, 2.7, 13.45], [-1.56, 4.5, 14.49], [-1.56, 4.5, 15.46], [-14.04, 0.9, 16.02], [-14.04, 0.9, 16.99], [-1.56, 2.7, 18.03], [-1.56, 4.5, 19.06], [-1.54, 4.53, 20.02], [-0.06, 3.51, 20.65], [-0.01, 3.58, 21.6], [-1.56, 2.7, 22.69], [-1.55, 4.51, 23.7], [-1.43, 4.65, 24.64], [-8.77, 0.38, 43.41], [-8.77, 3.08, 43.52], [-8.77, 3.09, 40.69], [-5.97, 3.08, 40.66], [-8.78, 0.38, 37.88], [-8.78, 3.08, 37.88], [-8.78, 3.08, 35.09], [-11.59, 3.08, 35.09], [-8.78, 0.38, 32.3], [-8.78, 3.08, 32.3], [-8.78, 3.09, 29.52], [-8.78, 0.38, 29.49], [-8.79, 0.4, 26.67], [-8.76, 3.1, 26.73], [-0.35, 3.08, 43.41], [-0.35, 0.38, 43.52], [-0.34, 0.39, 40.69], [-11.58, 3.08, 40.66], [-0.36, 3.08, 37.88], [-0.36, 0.38, 37.88], [-0.36, 0.38, 35.09], [-3.16, 0.38, 35.09], [-0.36, 3.08, 32.3], [-0.36, 0.38, 32.3], [-0.36, 0.37, 29.51], [-0.35, 3.08, 29.5], [-0.37, 3.06, 26.7], [-0.35, 0.35, 26.71], [-11.58, 3.08, 43.41], [-11.58, 0.38, 43.52], [-11.57, 0.39, 40.69], [-8.78, 0.38, 40.66], [-11.59, 3.08, 37.88], [-11.59, 0.38, 37.88], [-11.59, 0.38, 35.09], [-0.36, 3.08, 35.09], [-11.59, 3.08, 32.3], [-11.59, 0.38, 32.3], [-11.59, 0.38, 29.51], [-11.59, 3.08, 29.49], [-11.57, 3.1, 26.67], [-11.6, 0.4, 26.72], [-5.97, 3.08, 43.41], [-5.97, 0.38, 43.52], [-5.96, 0.39, 40.69], [-3.16, 0.38, 40.66], [-5.97, 3.08, 37.88], [-5.97, 0.38, 37.88], [-5.97, 0.38, 35.09], [-8.78, 0.38, 35.09], [-5.97, 3.08, 32.3], [-5.97, 0.38, 32.3], [-5.97, 0.37, 29.51], [-5.98, 3.07, 29.51], [-5.95, 3.05, 26.71], [-5.97, 0.35, 26.71], [-3.16, 0.38, 43.41], [-3.16, 3.08, 43.52], [-3.15, 3.09, 40.69], [-0.35, 3.08, 40.66], [-3.16, 0.38, 37.88], [-3.16, 3.08, 37.88], [-3.16, 3.08, 35.09], [-5.97, 3.08, 35.09], [-3.16, 0.38, 32.3], [-3.16, 3.08, 32.3], [-3.16, 3.08, 29.53], [-3.16, 0.38, 29.5], [-3.16, 0.4, 26.67], [-3.16, 3.11, 26.76]], "largest_force_eV_per_A": 0.059}, "run_times": ["structure search with the learned potential PET-MAD and D3 (250 atoms): 944 s on 16 vCPUs (AMD EPYC).", "r²SCAN+rVV10 potentials and edges of a bulk crystal in our DFT code, 2 runs (2 to 5 atoms): 3 to 4 s each on 16 vCPUs (AMD EPYC).", "HSE06 band edges of a bulk crystal in our DFT code, 2 runs (2 to 5 atoms): 5 to 7 s each on 16 vCPUs (AMD EPYC, Intel Xeon).", "r²SCAN+rVV10 relaxation of a slab in our DFT code, 3 runs (70 to 250 atoms): 47 to 528 s each on 16 vCPUs (Intel Xeon).", "r²SCAN+rVV10 single point of a slab in our DFT code, 3 runs (70 to 250 atoms): 31 to 249 s each on 16 vCPUs (AMD EPYC, Intel Xeon)."]}